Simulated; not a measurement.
{"series": "Light impurities in NiSi₂, at Si vacancies", "what_changes": "the guest", "about": "These values are gathered from the members' own records, and the series may have further members that aren't given here. A pair of members is compared in the methods that have both. The methods disagree on it if two put it in opposite orders, each by more than any stated margin, and it's otherwise too close to tell if one is within that margin. Signs are counted likewise. A percentage is null where the mean size is within the margin. Agreement between methods doesn't show that they're right.", "quantities": [{"quantity": "the static solution energy from the guest's element, with the removed atom going to its own pure element, in eV", "methods_and_checks": ["Calculated in VASP, in an ideal crystal, at r²SCAN's structures, which began from learned potentials' searches. The other methods are single points. We found no sound measurement for this sort of guest and host, so these values are unchecked."], "members": [{"member": "H", "note": "The guest's element is taken as H₂ gas.", "r²SCAN": 0.75, "r²SCAN+rVV10": 0.79, "PBEsol": 1.06, "RPBE": 1.17}, {"member": "B", "note": "The guest's element is taken as α-rhombohedral B.", "r²SCAN": 1.43, "r²SCAN+rVV10": 1.43, "PBEsol": 1.61, "RPBE": 1.56}, {"member": "C", "note": "The guest's element is taken as diamond, which is not its standard state. That vacancy isn't a plain one: with the guest a host atom takes another element's site.", "r²SCAN": 3.02, "r²SCAN+rVV10": 3.04, "PBEsol": 3.24, "RPBE": 2.97}, {"member": "N", "note": "The guest's element is taken as N₂ gas.", "r²SCAN": 1.57, "r²SCAN+rVV10": 1.56, "PBEsol": 1.96, "RPBE": 2.25}, {"member": "O", "note": "The guest's element is taken as O₂ gas.", "r²SCAN": -1.0, "r²SCAN+rVV10": -1.02, "PBEsol": -0.58, "RPBE": -0.42}, {"member": "F", "note": "The guest's element is taken as F₂ gas.", "r²SCAN": -1.25, "r²SCAN+rVV10": -1.24, "PBEsol": -0.65, "RPBE": -0.62}, {"member": "P", "note": "The guest's element is taken as P₂ gas, which is not its standard state.", "r²SCAN": -0.33, "r²SCAN+rVV10": -0.48, "PBEsol": -0.61, "RPBE": -0.15}, {"member": "S", "note": "The guest's element is taken as S₂ gas, which is not its standard state.", "r²SCAN": 0.8, "r²SCAN+rVV10": 0.65, "PBEsol": 0.38, "RPBE": 0.79}, {"member": "Ar", "note": "The guest's element is taken as Ar gas.", "r²SCAN": 6.78, "r²SCAN+rVV10": 6.7, "PBEsol": 6.52, "RPBE": 6.64}, {"member": "Br", "note": "The guest's element is taken as Br₂ gas, which is not its standard state.", "r²SCAN": 3.52, "r²SCAN+rVV10": 3.39, "PBEsol": 3.09, "RPBE": 3.38}], "agreement": {"margin": 0.03, "all methods": {"on_each_member's_sign": {"agree": 10, "disagree": 0}, "on_each_pair's_order": {"agree": 42, "disagree": 2, "too_close_to_tell": 1}}, "r²SCAN+rVV10 against r²SCAN": {"on_each_member's_sign": {"agree": 10, "disagree": 0}, "on_each_pair's_order": {"agree": 44, "disagree": 1}, "mean_difference": -0.047, "mean_absolute_difference_as_percent_of_the_mean_size": 3.0, "mean_absolute_difference_in_changes_between_members_as_percent_of_their_mean_size": 3.1}, "PBEsol against r²SCAN": {"on_each_member's_sign": {"agree": 10, "disagree": 0}, "on_each_pair's_order": {"agree": 42, "disagree": 2, "too_close_to_tell": 1}, "mean_difference": 0.073, "mean_absolute_difference_as_percent_of_the_mean_size": 17.2, "mean_absolute_difference_in_changes_between_members_as_percent_of_their_mean_size": 16.4}, "RPBE against r²SCAN": {"on_each_member's_sign": {"agree": 10, "disagree": 0}, "on_each_pair's_order": {"agree": 44, "disagree": 1}, "mean_difference": 0.228, "mean_absolute_difference_as_percent_of_the_mean_size": 14.5, "mean_absolute_difference_in_changes_between_members_as_percent_of_their_mean_size": 13.9}}}, {"quantity": "the static binding energy of an interstitial guest to the vacancy, positive where they attract, in eV", "methods_and_checks": ["Calculated in VASP, in an ideal crystal, at r²SCAN's structures, which began from learned potentials' searches. The other methods are single points. We found no sound measurement for this sort of guest and host, so these values are unchecked."], "members": [{"member": "H", "r²SCAN": 1.23, "r²SCAN+rVV10": 1.19, "PBEsol": 1.01, "RPBE": 1.18}, {"member": "B", "r²SCAN": 2.58, "r²SCAN+rVV10": 2.7, "PBEsol": 2.57, "RPBE": 2.32}, {"member": "C", "note": "That vacancy isn't a plain one: with the guest a host atom takes another element's site.", "r²SCAN": 0.7, "r²SCAN+rVV10": 0.78, "PBEsol": 0.96, "RPBE": 0.89}, {"member": "N", "r²SCAN": 0.21, "r²SCAN+rVV10": 0.21, "PBEsol": 0.25, "RPBE": 0.25}, {"member": "O", "r²SCAN": 0.24, "r²SCAN+rVV10": 0.27, "PBEsol": 0.39, "RPBE": 0.44}, {"member": "F", "r²SCAN": 1.2, "r²SCAN+rVV10": 1.14, "PBEsol": 0.92, "RPBE": 1.26}, {"member": "P", "r²SCAN": 3.86, "r²SCAN+rVV10": 3.94, "PBEsol": 3.94, "RPBE": 3.7}, {"member": "S", "r²SCAN": 2.83, "r²SCAN+rVV10": 2.91, "PBEsol": 3.04, "RPBE": 2.87}, {"member": "Ar", "r²SCAN": 3.85, "r²SCAN+rVV10": 3.9, "PBEsol": 3.52, "RPBE": 3.47}, {"member": "Br", "r²SCAN": 3.75, "r²SCAN+rVV10": 3.8, "PBEsol": 3.63, "RPBE": 3.42}], "agreement": {"margin": 0.03, "all methods": {"on_each_member's_sign": {"agree": 10, "disagree": 0}, "on_each_pair's_order": {"agree": 40, "disagree": 3, "too_close_to_tell": 2}}, "r²SCAN+rVV10 against r²SCAN": {"on_each_member's_sign": {"agree": 10, "disagree": 0}, "on_each_pair's_order": {"agree": 42, "disagree": 0, "too_close_to_tell": 3}, "mean_difference": 0.039, "mean_absolute_difference_as_percent_of_the_mean_size": 2.9, "mean_absolute_difference_in_changes_between_members_as_percent_of_their_mean_size": 3.8}, "PBEsol against r²SCAN": {"on_each_member's_sign": {"agree": 10, "disagree": 0}, "on_each_pair's_order": {"agree": 40, "disagree": 2, "too_close_to_tell": 3}, "mean_difference": -0.022, "mean_absolute_difference_as_percent_of_the_mean_size": 8.3, "mean_absolute_difference_in_changes_between_members_as_percent_of_their_mean_size": 14.1}, "RPBE against r²SCAN": {"on_each_member's_sign": {"agree": 10, "disagree": 0}, "on_each_pair's_order": {"agree": 42, "disagree": 0, "too_close_to_tell": 3}, "mean_difference": -0.065, "mean_absolute_difference_as_percent_of_the_mean_size": 8.4, "mean_absolute_difference_in_changes_between_members_as_percent_of_their_mean_size": 14.0}}}]}